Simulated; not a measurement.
{"material": "F-43m CdS(110) on Cmc2₁ Sr₂Nb₂O₇(010)", "family": "junctions of semiconductors and insulators", "design": {"substrate": "Sr2Nb2O7", "film": "CdS F-43m", "fit": 1}, "method": "One abrupt interface between two stoichiometric slabs in vacuum, at 0 K, with the film strained to the substrate. Indices are on the axes of each space group's standard setting. Each crystal was relaxed beforehand in r²SCAN+rVV10 in VASP. The learned potential PET-MAD ranked its faces and endings, and with D3 chose the arrangement, and but for magnetic metals and some other magnets set the film's thinning and inner displacements and each slab's far face, which DFT holds as they are. r²SCAN+rVV10 in our DFT code (PAW, 480 eV, dipole correction) relaxed up to 6 Å on each side of the interface, and the same atoms of each slab alone, for up to three pairs of endings. The values are those of the pair with the highest work of separation less the cost of its two cuts, which is the potential's less what the bare slabs gain in DFT. Band edges are those of the unstrained bulk crystals in HSE06, plus any spin–orbit shift from r²SCAN in VASP, lined up by the atoms' potentials in each slab's middle, and followed to the interface along any field there.", "check_against_measurements": {"summary": "The valence offsets were compared with published measurements on 103 pairs, whatever face was measured, and the conduction offsets on 40, many of them derived from measured gaps. They were 0.91 and 0.93 eV off (root mean square). Half of the valence offsets were within 0.38 eV, but 19 missed by over 1 eV, and the worst by 3.9 eV. Sorted afterwards, those with a face that is said to be made neutral by a partly filled plane, or with a warning of a field, did no better than predicting no change, and those with a gap of over 6 eV were about 1.2 eV off. The work and the dipole are unchecked. About a fifth of the library was added after this comparison: most of its magnets, ordered alloys and semimetals, every crystal of over 24 atoms, and those with Pr, Nd or a noble gas.", "properties": {"valence offset": {"bar": "missed, with a mean error in a change of 0.92 eV, against a bar of 0.35 and 1.76 for predicting no change", "least_change_taken_as_resolved": "0.95 eV"}, "conduction offset": {"bar": "missed, with a mean error in a change of 0.70 eV, against a bar of 0.35 and 1.42 for predicting no change", "least_change_taken_as_resolved": "0.95 eV"}}}, "known_limit": "Our DFT code often warns that a k-mesh, which is shifted off Γ, lacks the crystal's symmetry. For 107 bulk crystals with that warning, the HSE06 gaps were within 0.1 eV of VASP's. Its effect on the slabs is untested.", "warnings": ["Nothing tests how far the two crystals would react in time, or whether this interface could be grown. Other faces, endings or oxygen contents can give very different values."], "substrate": {"formula": "Sr2Nb2O7", "space_group": "Cmc2_1", "lattice_lengths_A": [3.961, 26.652, 5.713], "face": "(010)", "cells_in_the_ending": 1, "outer_planes_before_relaxing": "SrO, O at 0.4 Å, Nb at 1.4 Å, O at 1.7 Å", "on_the_relaxed_bare_face": "each element's outermost atom lies at a depth of 0.0 Å for O, 0.7 Å for Sr and 1.3 Å for Nb", "hse06_gap_eV": 4.05, "r2scan_rvv10_gap_without_spin_orbit_coupling_eV": 3.18, "spin_orbit_coupling_included": true, "bare_ionisation_energy_eV": 7.7, "bare_electron_affinity_eV": 3.65}, "film": {"formula": "CdS", "space_group": "F-43m", "lattice_lengths_A": [5.862, 5.862, 5.862], "face": "(110)", "cells_in_the_ending": 1, "outer_planes_before_relaxing": "CdS, CdS at 2.1 Å", "on_the_relaxed_bare_face": "each element's outermost atom lies at a depth of 0.0 Å for S and 0.7 Å for Cd", "note": "The lattice lengths are the unstrained crystal's, and the bare levels the strained film's.", "hse06_gap_eV": 2.11, "r2scan_rvv10_gap_without_spin_orbit_coupling_eV": 1.5, "spin_orbit_coupling_included": true, "bare_ionisation_energy_eV": 6.67, "bare_electron_affinity_eV": 4.56}, "fit": "1 cell of CdS(110) on 1 of Sr₂Nb₂O₇(010), with [1-10] along [100], in 22.6 Å² and 66 atoms; the film is strained by −2.5% and −4.4% in the plane and +3.7% along its normal", "values": {"valence_offset_eV": 2.12, "conduction_offset_eV": 0.18, "work_of_separation_J_per_m2": 0.84, "shortest_distance_across_A": 2.34, "interface_dipole_eV": 1.09, "alignment": "staggered (type II), with the lower conduction edge in Sr₂Nb₂O₇ and the higher valence edge in CdS"}, "standard_errors": {}, "definitions": {"valence_offset_eV": "The film's valence edge less the substrate's.", "conduction_offset_eV": "The film's conduction edge less the substrate's.", "work_of_separation_J_per_m2": "The energy to part the interface into two relaxed slabs, with the film still strained.", "shortest_distance_across_A": "The shortest distance between an atom of the substrate and one of the film.", "interface_dipole_eV": "How far joining raises the film's levels against the substrate's, from where a common vacuum level puts them."}, "search": ["the learned potential PET-MAD, with D3's dispersion, relaxed 32 placings, and has a work of separation of 0.81 J/m² for this one", "Sr₂Nb₂O₇ ends, before relaxing and in one cell of its face, in SrO, O at 0.4 Å, Nb at 1.4 Å, O at 1.7 Å", "CdS ends, before relaxing and in one cell of its face, in CdS, CdS at 2.1 Å"], "other_endings": [], "bonding": "shortest distance across 2.34 Å (Cd–O, the film's atom first); contacts within 1.17 times their covalent radii and 0.7 Å of both atoms' shortest: Cd–O 4.4 per nm² at 2.34 Å, S–Sr 4.4 per nm² at 2.97 Å", "structure": {"cell_A": [[3.961, 0.0, 0.0], [0.0, 5.713, 0.0], [0.0, 0.0, 61.44]], "symbols": "O Sr O Nb O O O Nb Sr O O O O Sr Nb O O O Nb O Sr O O Sr O Nb O O O Nb Sr O O O O Sr Nb O O O Nb O Sr O Cd S Cd S Cd S Cd S Cd S Cd S Cd S Cd S Cd S Cd S Cd S", "substrate_atoms": 44, "positions_from_the_learned_potential_A": [[0.0, 1.04, 6.51], [1.98, 2.41, 7.2], [0.0, 3.89, 6.89], [0.0, 5.46, 7.78], [1.98, 5.67, 8.16], [0.0, 1.75, 9.19], [0.0, 4.61, 9.73], [0.01, 2.88, 10.64], [1.99, 0.02, 10.8], [1.98, 2.99, 10.88], [0.0, 1.42, 11.99], [0.0, 4.28, 12.4], [1.98, 0.14, 13.5], [1.98, 2.87, 13.57], [0.0, 0.01, 13.75], [0.0, 1.74, 14.66], [0.0, 4.56, 15.17], [1.98, 2.88, 16.22], [0.0, 2.69, 16.52], [0.0, 1.18, 17.53], [1.98, 5.35, 17.69], [3.96, 3.9, 17.94], [1.98, 1.04, 19.78], [0.0, 2.5, 20.02], [1.98, 4.04, 20.18], [1.98, 5.55, 21.19], [0.0, 0.03, 21.49], [1.98, 1.7, 22.54], [1.98, 4.6, 23.05], [1.98, 2.86, 23.97], [3.96, 0.02, 24.14], [0.0, 3.0, 24.22], [1.98, 1.42, 25.31], [1.98, 4.28, 25.73], [0.0, 0.12, 26.84], [0.0, 2.86, 26.87], [1.98, 5.71, 27.08], [1.98, 1.77, 27.94], [1.98, 4.59, 28.54], [0.0, 2.87, 29.54], [1.99, 2.6, 29.85], [1.98, 0.99, 30.61], [0.0, 5.24, 30.77], [1.98, 3.76, 31.34], [1.98, 2.34, 54.24], [3.96, 1.09, 54.93], [3.96, 5.63, 52.73], [1.98, 4.09, 52.52], [1.98, 2.73, 50.4], [3.96, 1.18, 50.5], [3.96, 5.63, 48.31], [1.98, 4.09, 48.31], [1.98, 2.77, 46.16], [3.96, 1.23, 46.16], [3.96, 5.63, 44.02], [1.98, 4.09, 44.01], [1.98, 2.77, 41.87], [3.96, 1.23, 41.86], [3.96, 5.63, 39.72], [1.98, 4.09, 39.72], [1.98, 2.79, 37.55], [3.96, 1.25, 37.59], [0.0, 5.66, 35.44], [1.98, 4.1, 35.42], [1.98, 2.63, 33.4], [0.0, 1.15, 33.27]], "relaxed_positions_A": [[0.0, 1.04, 6.51], [1.98, 2.41, 7.2], [0.0, 3.89, 6.89], [0.0, 5.46, 7.78], [1.98, 5.67, 8.16], [0.0, 1.75, 9.19], [0.0, 4.61, 9.73], [0.01, 2.88, 10.64], [1.99, 0.02, 10.8], [1.98, 2.99, 10.88], [0.0, 1.42, 11.99], [0.0, 4.28, 12.4], [1.98, 0.14, 13.5], [1.98, 2.87, 13.57], [0.0, 0.01, 13.75], [0.0, 1.74, 14.66], [0.0, 4.56, 15.17], [1.98, 2.88, 16.22], [0.0, 2.69, 16.52], [0.0, 1.18, 17.53], [1.98, 5.35, 17.69], [3.96, 3.9, 17.94], [1.98, 1.04, 19.78], [0.0, 2.5, 20.02], [1.98, 4.04, 20.18], [1.98, 5.55, 21.19], [0.0, 0.03, 21.49], [1.98, 1.7, 22.54], [1.98, 4.6, 23.05], [1.98, 2.86, 23.97], [3.96, 0.02, 24.14], [0.0, 3.0, 24.22], [1.98, 1.42, 25.31], [1.98, 4.28, 25.73], [0.0, 0.13, 26.84], [0.0, 2.87, 26.89], [1.98, 5.71, 27.08], [1.98, 1.76, 27.94], [1.98, 4.57, 28.52], [0.0, 2.87, 29.54], [1.98, 2.61, 29.85], [1.98, 0.99, 30.61], [0.0, 5.25, 30.8], [1.98, 3.75, 31.35], [1.98, 2.38, 54.27], [3.96, 1.13, 54.96], [3.96, 5.67, 52.76], [1.98, 4.13, 52.55], [1.98, 2.77, 50.43], [3.96, 1.22, 50.53], [3.96, 5.67, 48.34], [1.98, 4.13, 48.34], [1.98, 2.82, 46.19], [3.96, 1.27, 46.19], [3.96, 5.67, 44.04], [1.98, 4.13, 44.04], [1.98, 2.82, 41.9], [3.96, 1.27, 41.89], [3.96, 5.67, 39.75], [1.98, 4.13, 39.74], [1.98, 2.83, 37.6], [3.96, 1.28, 37.61], [0.0, 5.7, 35.46], [1.98, 4.14, 35.45], [1.98, 2.66, 33.43], [0.0, 1.18, 33.27]], "largest_force_eV_per_A": 0.051}, "run_times": ["structure search with the learned potential PET-MAD and D3 (66 atoms): 159 s on 16 vCPUs (AMD EPYC).", "r²SCAN+rVV10 potentials and edges of a bulk crystal in our DFT code, 2 runs (2 to 22 atoms): 8 to 13 s each on 16 vCPUs (AMD EPYC, Intel Xeon).", "HSE06 band edges of a bulk crystal in our DFT code (22 atoms): 18 s on 60 vCPUs (AMD EPYC).", "HSE06 band edges of a bulk crystal in our DFT code (2 atoms): 7 s on 16 vCPUs (Intel Xeon).", "r²SCAN+rVV10 relaxation of a slab in our DFT code, 3 runs (22 to 66 atoms): 19 to 152 s each on 16 vCPUs (AMD EPYC).", "r²SCAN+rVV10 single point of a slab in our DFT code, 3 runs (22 to 66 atoms): 11 to 192 s each on 16 vCPUs (AMD EPYC)."]}